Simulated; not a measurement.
{"formula": "Fr2LiAl3F12", "space_group": "R-3m", "property": "Bader charges", "method": {"name": "r²SCAN, with Bader's analysis of the density", "program": "our DFT code", "known_error": "In our tests on over 100 crystals, our DFT code's and VASP's mean charges of an element differed by 0.01 e in the median, and by about 0.3 e at most, in perchlorates, where our DFT code's match a calculation with all the electrons."}, "notes": ["A Bader charge is not an oxidation state: in a salt it's usually smaller, and in an alloy it also counts how the atoms share the space.", "Our own script averages the atoms' charges, and gives any maximum of the density on a bond between two like atoms of a non-metal or metalloid to those atoms.", "The values leave out spin–orbit coupling.", "The remaining notes are on the crystal's structure and ground state.", "Nearly all the compounds of Fr from which the hull is built are copies of like elements' compounds, so a missing competing phase is likelier than usual.", "The gap of a halide in r²SCAN is typically 25 to 35% too narrow, by our tests.", "With spin–orbit coupling a gap in r²SCAN is usually too narrow, so it needn't be nearer the real one than the gap without."], "structure": {"cell": {"a": 6.999, "c": 17.678}, "sites": [["Fr", "6c", 0, 0, 0.3733], ["Li", "3a", 0, 0, 0], ["Al", "9d", 0.5, 0, 0.5], ["F", "18h", 0.1249, 0.8751, 0.1821], ["F", "18h", 0.1375, 0.8625, 0.9306]], "relaxed_in": "r²SCAN", "starting_structure": "a guess, made by putting other elements into another crystal's structure, with its cell estimated from like compounds, by learned potentials and a fit to DFT's volumes"}, "values": {"mean_charges_e": {"Fr": 0.96, "Li": 0.93, "Al": 2.64, "F": -0.9}, "mean_basin_volumes_Å3": {"Fr": 37.1, "Li": 3.1, "Al": 3.0, "F": 13.6}}, "ground_state": {"method": "r²SCAN", "program": "our DFT code", "energy_above_hull_meV_per_atom": 0, "magnetic_order": "none"}, "run_times": {"this_property": ["Our DFT code, r²SCAN single point with Bader charges (18 atoms, 196 k-points): 33 s on 4 vCPUs (Intel Xeon)."]}}